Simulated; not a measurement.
{"reaction": "MoH2(EtCp)2 + SiH2 → MoH(EtCp)2(SiH3)", "what": "Insertion in the gas: SiH2 inserts into the Mo–H bond.", "abbreviations": {"EtCp": "ethylcyclopentadienyl, C7H9"}, "about": "One reaction of two uncharged molecules in the gas. The first is a precursor for atomic layer or chemical vapour deposition, a fragment of one or the product of its earlier exchanges, and the other a co-reactant, etchant, by-product or radical that it may meet. Such reactions run where doses overlap, and are only analogues of those on a surface. The reaction was listed by rule, so the same pair may react faster in another way, and its molecules may never have been made. Each is taken as a monomer, though some, such as BH3 and many of Al's, dimerise. Formulas show which atoms are joined, and no multiple bonds.", "method": {"program": "PySCF 2.15.1, in Gaussian basis sets with density fitting. Elements beyond Kr have scalar-relativistic core potentials, and lighter ones no relativity.", "search": "The learned potential OrbMol-v2 searched each molecule's shapes, conformers and spins. It sought the path from random guesses with the bonds half made, and by drawing the free molecules together, and followed each saddle down on both sides. Isomers of one complex are taken to interconvert freely.", "structures": "The lowest few forms of each molecule and the lowest path's saddles were relaxed in ωB97X-D3(BJ), in def2-TZVP with def2-SVP on C and H. So were that path's intermediates, and the reactants' complex and the deepest one where the potential binds them by over 34 kJ/mol, in one whole spin. That functional also gave the harmonic vibrations (by finite differences), the dipoles, the Mayer bond orders and the Hirshfeld charges, whose free atoms are spherical, spin-restricted Hartree–Fock ones.", "energies": "Single points on those structures in def2-TZVPD, with no counterpoise correction. ωB97M-V is the main method, and each molecule has the spin that is lowest in it. Open shells are unrestricted, and so is a singlet saddle, pair's complex or molecule with a partly filled d shell, where ωB97X-D3(BJ) finds that lower. Those states were tested for stability only in that functional, from which the others start. The d⁰ molecules of Cr, Ru and Os were tested too, unless a doubt says otherwise, but are taken as open shells only where all four functionals prefer that by 8 kJ/mol or more, since exact exchange favours it. Other singlet molecules are restricted and untested. r²SCAN has no exact exchange, and usually puts barriers too low. Spin–orbit coupling is left out, but for the levels of free O, OH and halogen atoms, which are from separate first-order PBE0 runs in our DFT code.", "thermal_terms": "Ideal gases at 1 bar, of rigid rotors with unscaled harmonic vibrations, each in one conformer. The entropy of modes under about 100 cm⁻¹ is damped by Grimme's formula. All the methods share these terms.", "rates": "Transition-state theory from the free reactants over each saddle, with Eckart's tunnelling. That is in series with their meeting, as hard spheres 5 Å across, and with the products' parting, by detailed balance with such a meeting (or for a single product, with its falling apart at kT/h). They're forward rates, in the limit of high pressure, with any complex in a steady state. An error of 10 kJ/mol changes one eightfold at 300 °C. The shared entropies' error can be tenfold too, and isn't in the spread."}, "known_errors": ["Against measurements on small molecules, ωB97M-V missed three of our five marks. Its reaction enthalpies are off by 7 kJ/mol on average (8%) in 27 cases with no transition metal, which passed, and by 20 (24%) in 14 with one, which missed. Its 16 rates of abstraction are off threefold on average, which passed. Its 12 other rates are off twentyfold, and their changes between like cases by 106%, which missed. The worst are its only two of transition metals: Ti(NMe2)4 with NH3 is ten million times too slow, for no known reason, and Fe(CO)4 with H2, which changes spin, 20,000 times too fast. Its 20 activation energies are off by 7 kJ/mol (42%), which missed. In that order CCSD(T), which lacks that Ti case, is off by 6%, 16%, elevenfold, eightfold and 21%. Four more cases have no calculated rate. Nearly all the rates are of silanes and germanes, and none is of Mo, W, Ru, Rh or Ir, nor of an exchange between centres, a silylation, an addition to an oxo or a transfer of O.", "In 47 random cases with a rate, most of them small, a separate search from other random starts gave one over ten times higher in 1 (2%), by 300,000 times, and over ten times lower in 2.", "DFT refines only the potential's lowest saddle for a stage, unless that fails. "], "molecules": {"MoH2(EtCp)2": {"spin": "singlet", "reacting_bonds": ["Mo–H 1.67 Å, order 0.84"], "charges_e": ["Mo +0.35"], "dipole_D": 0.99, "symmetry_number": 1}, "SiH2": {"spin": "singlet", "dipole_D": 0.27, "symmetry_number": 2}, "MoH(EtCp)2(SiH3)": {"spin": "singlet", "reacting_bonds": ["Mo–Si 2.48 Å, order 0.90", "Si–H 1.50 Å, order 0.92"], "charges_e": ["Mo +0.32", "Si +0.07"], "dipole_D": 3.56, "symmetry_number": 1}}, "the_parted_bond_in_the_product": "Mo–H 3.40 Å, order 0.03", "reaction_enthalpy_at_298_K_kJ_mol": {"ωB97M-V": -267.4, "PW6B95-D3(BJ)": -283.5, "PBE0-D3(BJ)": -288.2, "r²SCAN-D4": -283.6, "range": "20.8 kJ/mol, 7% of their mean size", "signs": "agree"}, "of_which_zero_point_kJ_mol": 18.3, "reaction_entropy_at_298_K_J_mol_K": -171.5, "ωB97M-V_reaction_free_energy_at_1_bar_kJ_mol": {"100 °C": -203.3, "200 °C": -186.1, "300 °C": -168.9, "400 °C": -151.9}, "rates": {"°C": [100, 200, 300, 400], "log10_rate_constant_cm3_per_molecule_and_s": {"ωB97M-V": [-9.4, -9.3, -9.3, -9.5], "PW6B95-D3(BJ)": [-9.4, -9.3, -9.3, -9.2], "PBE0-D3(BJ)": [-9.4, -9.3, -9.3, -9.2], "r²SCAN-D4": [-9.4, -9.3, -9.3, -9.2], "range": [0.0, 0.0, 0.0, 0.3]}, "ωB97M-V_log10_chance_per_collision": [0.0, 0.0, 0.0, -0.2], "ωB97M-V_limited_at_300_°C_by": "the reactants' meeting, so this is only a ceiling, and the need to line up can make the real rate far lower", "ωB97M-V_tunnelling_factor_at_the_highest_saddle": [1.0, 1.0, 1.0, 1.0]}, "doubts": ["A single product has to lose its energy in collisions, so at a reactor's low pressure the rate can be far lower, or the product may fall apart in another way.", "Some of these results are doubtful; see the notes after them."], "notes_on_the_results": {"doubts": ["Its highest saddle lies below the free reactants in electronic energy, where transition-state theory overstates the rate. No barrier was sought on the way into the complex before it."]}, "run_times": ["search over shapes, conformers and spins, with the learned potential OrbMol-v2, 2 runs (35 to 38 atoms): 283 to 635 s each on 16 vCPUs (AMD EPYC, Intel Xeon).", "ωB97X-D3(BJ) relaxations and vibrations, and single points in four functionals, in PySCF, 2 runs (35 to 38 atoms): 4,807 to 7,896 s each on 16 vCPUs (AMD EPYC).", "search over shapes, conformers and spins, with the learned potential OrbMol-v2 (3 atoms): 13 s on 4 vCPUs (Intel Xeon).", "ωB97X-D3(BJ) relaxations and vibrations, and single points in four functionals, in PySCF (3 atoms): 13 s on 4 vCPUs (AMD EPYC).", "search for a reaction's path, with the learned potential OrbMol-v2 (38 atoms): 4,335 s on 16 vCPUs (AMD EPYC).", "ωB97X-D3(BJ) saddle search and vibrations, and single points in four functionals, in PySCF, 2 runs (38 atoms): 6,167 to 6,575 s each on 16 vCPUs (AMD EPYC).", "ωB97X-D3(BJ) relaxation of a complex, its vibrations, and single points in four functionals, in PySCF, 2 runs (38 atoms): 8,657 to 8,936 s each on 16 vCPUs (Intel Xeon)."]}